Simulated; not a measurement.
{"material": "Im-3m Fe(100) on I-42d AgGaS₂(101)", "family": "metals on semiconductors and insulators", "design": {"substrate": "AgGaS2", "film": "Fe", "fit": 1}, "method": "One abrupt interface between two stoichiometric slabs in vacuum, at 0 K, with the film strained to the substrate. Indices are on the axes of each space group's standard setting. Each crystal was relaxed beforehand in r²SCAN+rVV10 in VASP. The learned potential PET-MAD ranked its faces and endings, and with D3 chose the arrangement, and but for magnetic metals and some other magnets set the film's thinning and inner displacements and each slab's far face, which DFT holds as they are. r²SCAN+rVV10 in our DFT code (PAW, 480 eV, dipole correction) relaxed up to 6 Å on each side of the interface, and the same atoms of each slab alone, for up to three pairs of endings. The values are those of the pair with the highest work of separation less the cost of its two cuts, which is the potential's less what the bare slabs gain in DFT. Band edges are those of the unstrained bulk crystals in HSE06, plus any spin–orbit shift from r²SCAN in VASP, lined up by the atoms' potentials in each slab's middle, and followed to the interface along any field there.", "check_against_measurements": {"summary": "The barriers were compared with published measurements on 249 pairs, whatever face was measured and with a pair's two barriers related by its measured gap, and were 0.45 eV off for electrons and 0.53 for holes (root mean square), with the largest misses on wide gaps. Their differences between two substrates under one metal beat predicting none, though for electrons only narrowly without the gaps of over 5 eV, but those between two metals on one substrate didn't: they were 0.44 eV off against 0.38, though 70% of those measured at 0.2 eV or more had the right sign. The works were compared with those of 62 pairs, mostly from liquid drops on ceramics or glass and then raised by 28% (the median by which the solid metals' calculated surface energies exceed their liquids' measured surface tensions), and were 0.76 J/m² too high on average, most of all on nitrides, SiC and diamond, and their differences were worse than predicting none (1.04 against 0.54 J/m²). The dipole is unchecked. Where two metals' barriers were calculated to differ by 0.65 eV or more, the measured difference was typically a third of that, so a ranking of metals is the calculation's, and may not hold in real contacts. The 25 electron barriers that were calculated at 0.6 eV or less, with 1.5 eV or more for holes, were 0.5 eV too low on average. About a fifth of the library was added after this comparison: most of its magnets, ordered alloys and semimetals, every crystal of over 24 atoms, and those with Pr, Nd or a noble gas. Eleven electron barriers with those metals, seven of them Cr's, were then 0.77 eV off, or 0.43 without Cr on BN, which was 2.2 eV too low. Three more were stopped unfinished.", "properties": {"electron barrier": {"bar": "missed, with an error in a change of substrate of 0.63 eV, against a bar of 0.40 and 1.31 for predicting no change", "least_change_taken_as_resolved": "0.65 eV"}, "hole barrier": {"bar": "missed, with an error in a change of substrate of 0.80 eV, against a bar of 0.40 and 1.71 for predicting no change", "least_change_taken_as_resolved": "0.8 eV"}}, "failed": {"a barrier's change between two metals on one substrate": "an error of 0.44 eV, against a bar of 0.40 and 0.38 for predicting no change", "work of separation": "an error in a change of 1.04 J/m², against a bar of 0.45 and 0.54 for predicting no change"}}, "known_limit": "Against measurements of liquid metals on crystals with a gap, this method's works of separation did worse than predicting no change. They are those of ideal, clean faces, and can be many times the measured ones, above all on diamond, SiC and nitrides. Our DFT code often warns that a k-mesh, which is shifted off Γ, lacks the crystal's symmetry. For 107 bulk crystals with that warning, the HSE06 gaps were within 0.1 eV of VASP's. Its effect on the slabs is untested.", "warnings": ["Nothing tests how far the two crystals would react in time, or whether this interface could be grown. Other faces, endings or oxygen contents can give very different values."], "caution": "Some of these results are doubtful; see the notes after them.", "substrate": {"formula": "AgGaS2", "space_group": "I-42d", "lattice_lengths_A": [5.735, 5.735, 10.313], "face": "(101)", "cells_in_the_ending": 1, "outer_planes_before_relaxing": "Ag, S at 0.6 Å, Ag at 1.3 Å, S at 2.1 Å", "on_the_relaxed_bare_face": "each element's outermost atom lies at a depth of 0.0 Å for S, 0.4 Å for Ag and 2.0 Å for Ga", "hse06_gap_eV": 2.27, "r2scan_rvv10_gap_without_spin_orbit_coupling_eV": 1.56, "spin_orbit_coupling_included": true, "bare_ionisation_energy_eV": 6.22, "bare_electron_affinity_eV": 3.95}, "film": {"formula": "Fe", "space_group": "Im-3m", "lattice_lengths_A": [2.855, 2.855, 2.855], "face": "(100)", "cells_in_the_ending": 1, "outer_planes_before_relaxing": "Fe, Fe at 1.4 Å, Fe at 2.9 Å", "note": "The lattice lengths are the unstrained crystal's, and the bare levels the strained film's.", "bare_work_function_eV": 3.8}, "fit": "4 cells of Fe(100) on 1 of AgGaS₂(101), with [010] along [010], in 33.8 Å² and 76 atoms; the film is strained by +3.3% and +0.4% in the plane and −2.1% along its normal", "values": {"electron_barrier_eV": 1.24, "hole_barrier_eV": 1.03, "work_of_separation_J_per_m2": 2.11, "shortest_distance_across_A": 2.29, "interface_dipole_eV": -1.38}, "standard_errors": {}, "definitions": {"electron_barrier_eV": "The substrate's conduction edge less the Fermi level.", "hole_barrier_eV": "The Fermi level less the substrate's valence edge.", "work_of_separation_J_per_m2": "The energy to part the interface into two relaxed slabs, with the film still strained.", "shortest_distance_across_A": "The shortest distance between an atom of the substrate and one of the film.", "interface_dipole_eV": "How far joining raises the film's levels against the substrate's, from where a common vacuum level puts them."}, "search": ["the learned potential PET-MAD, with D3's dispersion, relaxed 32 placings of 2 pairs of endings, and has a work of separation of 3.26 J/m² for this one", "AgGaS₂ ends, before relaxing and in one cell of its face, in Ag, S at 0.6 Å, Ag at 1.3 Å, S at 2.1 Å", "the potential has no spin, and was given Cr in place of Fe", "in the search, ferromagnetic Fe kept its bulk's structure throughout"], "other_endings": ["in the same DFT with AgGaS₂ ending in S, Ga at 0.4 Å, S at 1.1 Å, Ga at 1.7 Å, which ranks 0.28 J/m² behind: electron barrier 0.87 eV, hole barrier 1.40 eV, dipole −1.37 eV and work of separation 1.84 J/m², with a bare ionisation energy of 6.57 eV for AgGaS₂ and Fe–S nearest across (its joined cell's furthest atom, of Ga, moved 2.18 Å; less sure, for a rearranged joined cell and the start of a reaction or of mixing)"], "bonding": "shortest distance across 2.29 Å (Fe–S, the film's atom first); contacts within 1.17 times their covalent radii and 0.7 Å of both atoms' shortest: Fe–S 14.8 per nm² at 2.29–2.36 Å, Fe–Ag 26.6 per nm² at 2.60–3.09 Å", "structure": {"cell_A": [[5.735, 0.0, 0.0], [2.867, 5.9, 0.0], [0.0, 0.0, 50.4]], "symbols": "S Ga S Ga S Ag S Ag S Ga S Ga S Ag S Ag S Ga S Ga S Ag S Ag S Ga S Ga S Ag S Ag S Ga S Ga S Ag S Ag Fe Fe Fe Fe Fe Fe Fe Fe Fe Fe Fe Fe Fe Fe Fe Fe Fe Fe Fe Fe Fe Fe Fe Fe Fe Fe Fe Fe Fe Fe Fe Fe Fe Fe Fe Fe", "substrate_atoms": 40, "positions_from_the_learned_potential_A": [[4.38, 3.41, 7.14], [5.39, 5.06, 8.15], [1.59, 1.16, 7.93], [2.87, 2.86, 8.7], [7.29, 4.71, 9.26], [5.86, 0.82, 9.97], [4.06, 2.48, 10.64], [5.73, 4.29, 11.24], [1.43, 0.33, 12.09], [2.87, 2.05, 12.53], [7.39, 3.87, 13.15], [2.87, 5.69, 13.78], [4.3, 1.51, 14.22], [5.73, 3.44, 15.03], [4.08, 5.26, 15.66], [2.87, 1.19, 16.28], [7.17, 3.12, 17.1], [2.87, 4.83, 17.54], [4.52, 0.76, 18.16], [5.73, 2.58, 18.79], [4.3, 4.3, 19.23], [2.87, 0.33, 20.04], [1.22, 2.15, 20.67], [2.87, 3.97, 21.3], [4.3, 0.0, 22.11], [5.73, 1.72, 22.55], [4.52, 3.54, 23.18], [5.73, 5.37, 23.8], [1.43, 1.18, 24.24], [2.87, 3.11, 25.06], [6.95, 4.94, 25.68], [5.74, 0.89, 26.32], [4.25, 2.78, 27.1], [5.68, 4.49, 27.52], [1.66, 0.44, 28.18], [3.09, 2.1, 29.03], [7.15, 3.8, 29.27], [8.23, 5.87, 30.1], [5.21, 5.79, 31.16], [5.19, 2.71, 30.33], [6.67, 4.29, 43.26], [8.11, 5.76, 41.87], [6.67, 4.29, 40.47], [8.11, 5.76, 39.07], [6.67, 4.29, 37.67], [8.11, 5.76, 36.27], [6.67, 4.29, 34.88], [8.11, 5.76, 33.48], [6.67, 4.29, 32.08], [3.81, 4.29, 43.26], [5.24, 5.76, 41.87], [3.81, 4.29, 40.47], [5.24, 5.76, 39.07], [3.81, 4.29, 37.67], [5.24, 5.76, 36.27], [3.81, 4.29, 34.88], [5.24, 5.76, 33.48], [3.81, 4.29, 32.08], [0.94, 1.34, 43.26], [2.37, 2.81, 41.87], [0.94, 1.34, 40.47], [2.37, 2.81, 39.07], [0.94, 1.34, 37.67], [2.37, 2.81, 36.27], [0.94, 1.34, 34.88], [2.37, 2.81, 33.48], [0.94, 1.34, 32.08], [3.81, 1.34, 43.26], [5.24, 2.81, 41.87], [3.81, 1.34, 40.47], [5.24, 2.81, 39.07], [3.81, 1.34, 37.67], [5.24, 2.81, 36.27], [3.81, 1.34, 34.88], [5.24, 2.81, 33.48], [3.81, 1.34, 32.08]], "relaxed_positions_A": [[4.38, 3.41, 7.14], [5.39, 5.06, 8.15], [1.59, 1.16, 7.93], [2.87, 2.86, 8.7], [7.29, 4.71, 9.26], [5.86, 0.82, 9.97], [4.06, 2.48, 10.64], [5.73, 4.29, 11.24], [1.43, 0.33, 12.09], [2.87, 2.05, 12.53], [7.39, 3.87, 13.15], [2.87, 5.69, 13.78], [4.3, 1.51, 14.22], [5.73, 3.44, 15.03], [4.08, 5.26, 15.66], [2.87, 1.19, 16.28], [7.17, 3.12, 17.1], [2.87, 4.83, 17.54], [4.52, 0.76, 18.16], [5.73, 2.58, 18.79], [4.3, 4.3, 19.23], [2.87, 0.33, 20.04], [1.22, 2.15, 20.67], [2.87, 3.97, 21.3], [4.3, 0.0, 22.11], [5.73, 1.72, 22.55], [4.52, 3.54, 23.18], [5.73, 5.37, 23.8], [1.43, 1.18, 24.24], [2.87, 3.11, 25.06], [6.95, 4.94, 25.68], [5.81, 0.84, 26.36], [4.29, 2.74, 27.06], [5.71, 4.44, 27.54], [1.69, 0.37, 28.25], [3.15, 2.06, 28.97], [7.15, 3.73, 29.26], [8.21, 5.8, 30.26], [5.11, 5.65, 31.34], [5.14, 2.68, 30.52], [6.62, 4.21, 43.42], [8.05, 5.69, 42.02], [6.62, 4.21, 40.62], [8.05, 5.69, 39.22], [6.62, 4.21, 37.83], [8.05, 5.68, 36.44], [6.62, 4.2, 35.04], [8.03, 5.68, 33.62], [6.72, 4.16, 32.2], [3.75, 4.21, 43.42], [5.19, 5.69, 42.02], [3.75, 4.21, 40.62], [5.19, 5.69, 39.22], [3.75, 4.21, 37.83], [5.19, 5.68, 36.44], [3.75, 4.2, 35.04], [5.2, 5.67, 33.7], [3.65, 4.14, 32.29], [0.89, 1.26, 43.42], [2.32, 2.74, 42.02], [0.89, 1.26, 40.62], [2.32, 2.74, 39.22], [0.89, 1.26, 37.83], [2.32, 2.73, 36.44], [0.87, 1.26, 35.05], [2.31, 2.73, 33.64], [0.86, 1.28, 32.33], [3.75, 1.26, 43.42], [5.19, 2.74, 42.02], [3.75, 1.26, 40.62], [5.19, 2.74, 39.22], [3.75, 1.26, 37.83], [5.18, 2.74, 36.44], [3.76, 1.27, 35.04], [5.18, 2.73, 33.61], [3.75, 1.3, 32.22]], "largest_force_eV_per_A": 0.064}, "notes_on_the_results": {"warnings": ["The joined cell has rearranged, moving an atom of S in AgGaS₂ by 2.8 Å, and another search could end elsewhere.", "The crystals have begun to react or mix, and the values include that. These atoms have lost at least half of their shortest bonds to their own crystal, and are bonded to the other: 1 S of AgGaS₂ (from Ga to Fe)."]}, "run_times": ["structure search with the learned potential PET-MAD and D3 (76 atoms): 173 s on 16 vCPUs (AMD EPYC).", "r²SCAN+rVV10 potentials and edges of a bulk crystal in our DFT code (8 atoms): 6 s on 16 vCPUs (AMD EPYC).", "HSE06 band edges of a bulk crystal in our DFT code (8 atoms): 11 s on 16 vCPUs (AMD EPYC).", "r²SCAN+rVV10 relaxation of a slab in our DFT code, 6 runs (36 to 76 atoms): 41 to 2,526 s each on 16 vCPUs (AMD EPYC).", "r²SCAN+rVV10 single point of a slab in our DFT code, 5 runs (36 to 76 atoms): 37 to 765 s each on 16 vCPUs (AMD EPYC, Intel Xeon)."]}